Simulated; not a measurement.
{"formula": "Gd4GeO8", "space_group": "Pnma", "property": "Bader charges", "method": {"name": "r²SCAN, with Bader's analysis of the density", "program": "our DFT code", "known_error": "In our tests on over 100 crystals, our DFT code's and VASP's mean charges of an element differed by 0.01 e in the median, and by about 0.3 e at most, in perchlorates, where our DFT code's match a calculation with all the electrons."}, "notes": ["A Bader charge is not an oxidation state: in a salt it's usually smaller, and in an alloy it also counts how the atoms share the space.", "Our own script averages the atoms' charges, and gives any maximum of the density on a bond between two like atoms of a non-metal or metalloid to those atoms.", "The remaining notes are on the crystal's structure and ground state.", "The gap in r²SCAN is typically 20 to 30% too narrow, by our tests.", "r²SCAN can choose the wrong magnetic order, or give one to a crystal that really has none."], "caution": "The crystal's structure or ground state is in some doubt; see the notes after the results.", "values": {"mean_charges_e": {"Gd": 2.15, "Ge": 2.38, "O": -1.37}, "mean_basin_volumes_Å3": {"Gd": 14.8, "Ge": 8.3, "O": 14.5}}, "structure": {"cell": {"a": 18.364, "b": 7.23, "c": 5.525}, "sites": [["Gd", "4c", 0.0191, 0.25, 0.0235], ["Gd", "4c", 0.216, 0.25, 0.0287], ["Gd", "8d", 0.0986, 0.0059, 0.5285], ["Ge", "4c", 0.3191, 0.25, 0.4909], ["O", "4c", 0.1206, 0.25, 0.274], ["O", "4c", 0.122, 0.25, 0.774], ["O", "4c", 0.3358, 0.25, 0.807], ["O", "4c", 0.3993, 0.25, 0.3126], ["O", "8d", 0.0086, 0.5241, 0.259], ["O", "8d", 0.2277, 0.5578, 0.8722]], "relaxed_in": "r²SCAN", "starting_structure": "a guess, made by putting other elements into another crystal's structure, and relaxing or resizing it with learned potentials"}, "ground_state": {"method": "r²SCAN", "program": "our DFT code", "energy_above_hull_meV_per_atom": 0, "magnetic_order": "antiferromagnetic", "kind_of_order_is_decided_in_this_method": false}, "notes_on_the_results": {"notes": ["The remaining notes are on the crystal's structure and ground state.", "The magnetic order is undecided, since the lowest states are too close to rank with confidence."]}, "run_times": {"this_property": ["Our DFT code, r²SCAN single point with Bader charges (52 atoms, 48 k-points, spin-polarised): 10 min on 16 vCPUs (AMD EPYC)."]}}